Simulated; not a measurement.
{"material": "Pmmn Cu₃Sn(100) on R3m InGaZnO₄(11-20)", "family": "metals on semiconductors and insulators", "design": {"substrate": "InGaZnO4", "film": "Cu3Sn", "fit": 1}, "method": "One abrupt interface between two stoichiometric slabs in vacuum, at 0 K, with the film strained to the substrate. Indices are on the axes of each space group's standard setting. Each crystal was relaxed beforehand in r²SCAN+rVV10 in VASP. The learned potential PET-MAD ranked its faces and endings, and with D3 chose the arrangement, and but for magnetic metals and some other magnets set the film's thinning and inner displacements and each slab's far face, which DFT holds as they are. r²SCAN+rVV10 in our DFT code (PAW, 480 eV, dipole correction) relaxed up to 6 Å on each side of the interface, and the same atoms of each slab alone, for up to three pairs of endings. The values are those of the pair with the highest work of separation less the cost of its two cuts, which is the potential's less what the bare slabs gain in DFT. Band edges are those of the unstrained bulk crystals in HSE06, plus any spin–orbit shift from r²SCAN in VASP, lined up by the atoms' potentials in each slab's middle, and followed to the interface along any field there.", "check_against_measurements": {"summary": "The barriers were compared with published measurements on 249 pairs, whatever face was measured and with a pair's two barriers related by its measured gap, and were 0.45 eV off for electrons and 0.53 for holes (root mean square), with the largest misses on wide gaps. Their differences between two substrates under one metal beat predicting none, though for electrons only narrowly without the gaps of over 5 eV, but those between two metals on one substrate didn't: they were 0.44 eV off against 0.38, though 70% of those measured at 0.2 eV or more had the right sign. The works were compared with those of 62 pairs, mostly from liquid drops on ceramics or glass and then raised by 28% (the median by which the solid metals' calculated surface energies exceed their liquids' measured surface tensions), and were 0.76 J/m² too high on average, most of all on nitrides, SiC and diamond, and their differences were worse than predicting none (1.04 against 0.54 J/m²). The dipole is unchecked. Where two metals' barriers were calculated to differ by 0.65 eV or more, the measured difference was typically a third of that, so a ranking of metals is the calculation's, and may not hold in real contacts. The 25 electron barriers that were calculated at 0.6 eV or less, with 1.5 eV or more for holes, were 0.5 eV too low on average. About a fifth of the library was added after this comparison: most of its magnets, ordered alloys and semimetals, every crystal of over 24 atoms, and those with Pr, Nd or a noble gas. Eleven electron barriers with those metals, seven of them Cr's, were then 0.77 eV off, or 0.43 without Cr on BN, which was 2.2 eV too low. Three more were stopped unfinished.", "properties": {"electron barrier": {"bar": "missed, with an error in a change of substrate of 0.63 eV, against a bar of 0.40 and 1.31 for predicting no change", "least_change_taken_as_resolved": "0.65 eV"}, "hole barrier": {"bar": "missed, with an error in a change of substrate of 0.80 eV, against a bar of 0.40 and 1.71 for predicting no change", "least_change_taken_as_resolved": "0.8 eV"}}, "failed": {"a barrier's change between two metals on one substrate": "an error of 0.44 eV, against a bar of 0.40 and 0.38 for predicting no change", "work of separation": "an error in a change of 1.04 J/m², against a bar of 0.45 and 0.54 for predicting no change"}}, "known_limit": "Against measurements of liquid metals on crystals with a gap, this method's works of separation did worse than predicting no change. They are those of ideal, clean faces, and can be many times the measured ones, above all on diamond, SiC and nitrides. Our DFT code often warns that a k-mesh, which is shifted off Γ, lacks the crystal's symmetry. For 107 bulk crystals with that warning, the HSE06 gaps were within 0.1 eV of VASP's. Its effect on the slabs is untested.", "warnings": ["InGaZnO₄ is a small ordered cell, which stands for a crystal whose mixed atoms are usually disordered. Its gap and band edges may differ from a random one's by a few tenths of an eV.", "Nothing tests how far the two crystals would react in time, or whether this interface could be grown. Other faces, endings or oxygen contents can give very different values."], "caution": "Some of these results are doubtful; see the notes after them.", "substrate": {"formula": "InGaZnO4", "space_group": "R3m", "lattice_lengths_A": [3.31, 3.31, 25.721], "face": "(11-20)", "cells_in_the_ending": 1, "outer_planes_before_relaxing": "InGaZnO₄, InGaZnO₄ at 1.7 Å", "on_the_relaxed_bare_face": "each element's outermost atom lies at a depth of 0.0 Å for O, 0.3 Å for In, 0.3 Å for Ga and 0.4 Å for Zn", "hse06_gap_eV": 2.99, "r2scan_rvv10_gap_without_spin_orbit_coupling_eV": 1.71, "spin_orbit_coupling_included": true, "bare_ionisation_energy_eV": 7.15, "bare_electron_affinity_eV": 4.16}, "film": {"formula": "Cu3Sn", "space_group": "Pmmn", "lattice_lengths_A": [4.282, 5.459, 4.757], "face": "(100)", "cells_in_the_ending": 1, "outer_planes_before_relaxing": "Cu₃Sn, Cu₃Sn at 2.1 Å", "on_the_relaxed_bare_face": "each element's outermost atom lies at a depth of 0.0 Å for Sn and 0.3 Å for Cu", "note": "The lattice lengths are the unstrained crystal's, and the bare levels the strained film's.", "bare_work_function_eV": 4.66}, "fit": "4 cells of Cu₃Sn(100) on 2 of InGaZnO₄(11-20), with [001] along [2-201], in 98.3 Å² and 250 atoms; the film is strained by −1.3% and −4.1% in the plane and +3.0% along its normal", "values": {"electron_barrier_eV": 0.28, "hole_barrier_eV": 2.71, "work_of_separation_J_per_m2": 0.9, "shortest_distance_across_A": 2.07, "interface_dipole_eV": 0.22}, "standard_errors": {"electron_barrier_eV": 0.2, "hole_barrier_eV": 0.2, "interface_dipole_eV": 0.2}, "definitions": {"electron_barrier_eV": "The substrate's conduction edge less the Fermi level.", "hole_barrier_eV": "The Fermi level less the substrate's valence edge.", "work_of_separation_J_per_m2": "The energy to part the interface into two relaxed slabs, with the film still strained.", "shortest_distance_across_A": "The shortest distance between an atom of the substrate and one of the film.", "interface_dipole_eV": "How far joining raises the film's levels against the substrate's, from where a common vacuum level puts them.", "standard_errors": "Rough allowances for tied endings, a field in a slab, charge in r²SCAN's bands or a semimetal's gap on the k-mesh. They aren't statistical, and leave out the method's own error."}, "search": ["the learned potential PET-MAD, with D3's dispersion, relaxed 32 placings, and has a work of separation of 1.08 J/m² for this one", "InGaZnO₄ ends, before relaxing and in one cell of its face, in InGaZnO₄, InGaZnO₄ at 1.7 Å", "Cu₃Sn ends, before relaxing and in one cell of its face, in Cu₃Sn, Cu₃Sn at 2.1 Å"], "other_endings": [], "bonding": "shortest distance across 2.07 Å (Cu–O, the film's atom first); contacts within 1.17 times their covalent radii and 0.7 Å of both atoms' shortest: Cu–O 5.1 per nm² at 2.07–2.20 Å, Sn–O 2.0 per nm² at 2.23–2.36 Å, Cu–Ga 4.1 per nm² at 2.57–2.95 Å, Cu–Zn 4.1 per nm² at 2.65–2.92 Å, Cu–In 4.1 per nm² at 2.88–3.08 Å, Sn–In 2.0 per nm² at 2.88 Å", "structure": {"cell_A": [[-3.822, 8.574, 0.0], [-11.466, 0.0, 0.0], [0.0, 0.0, 43.2]], "symbols": "Zn In Ga O O O O Zn In Ga O O O O Zn In Ga O O O O Zn In Ga O O O O Zn In Ga O O O O Zn In Ga O O O O Zn In Ga O O O O Zn In Ga O O O O Zn In Ga O O O O Zn In Ga O O O O Zn In Ga O O O O Zn In Ga O O O O Zn In Ga O O O O Zn In Ga O O O O Zn In Ga O O O O Zn In Ga O O O O Zn In Ga O O O O Zn In Ga O O O O Zn In Ga O O O O Zn In Ga O O O O Zn In Ga O O O O Zn In Ga O O O O Cu Cu Cu Sn Cu Cu Cu Sn Cu Cu Cu Sn Cu Cu Cu Sn Cu Cu Cu Sn Cu Cu Cu Sn Cu Cu Cu Sn Cu Cu Cu Sn Cu Cu Cu Sn Cu Cu Cu Sn Cu Cu Cu Sn Cu Cu Cu Sn Cu Cu Cu Sn Cu Cu Cu Sn Cu Cu Cu Sn Cu Cu Cu Sn Cu Cu Cu Sn Cu Cu Cu Sn Cu Cu Cu Sn Cu Cu Cu Sn Cu Cu Cu Sn Cu Cu Cu Sn Cu Cu Cu Sn Cu Cu Cu Sn", "substrate_atoms": 154, "positions_from_the_learned_potential_A": [[-11.1, 0.28, 6.88], [-3.8, 3.44, 6.77], [-13.57, 6.02, 6.79], [-3.95, 5.73, 6.66], [-13.36, 7.83, 6.55], [-13.31, 4.18, 6.52], [-11.15, 2.14, 6.63], [-6.64, 8.57, 8.17], [-12.4, 3.05, 8.19], [-10.54, 6.09, 8.27], [-12.43, 6.1, 8.33], [-10.44, 8.07, 8.15], [-4.85, 4.14, 8.5], [-2.82, 2.0, 8.19], [-15.27, 8.55, 9.94], [-3.82, 2.96, 9.94], [-13.38, 6.05, 9.95], [-3.82, 6.18, 9.92], [-13.33, 8.07, 9.88], [-1.95, 4.1, 9.91], [-11.49, 1.94, 9.92], [-2.87, 0.01, 11.57], [-12.42, 3.03, 11.57], [-10.51, 6.06, 11.57], [-12.42, 6.07, 11.57], [-10.51, 8.02, 11.57], [-4.78, 4.11, 11.57], [-2.87, 1.97, 11.57], [-11.47, 0.01, 13.23], [-3.82, 3.03, 13.23], [-13.38, 6.06, 13.23], [-3.82, 6.07, 13.23], [-13.38, 8.02, 13.23], [-1.91, 4.11, 13.23], [-11.47, 1.97, 13.23], [-2.87, 0.01, 14.88], [-12.42, 3.03, 14.88], [-10.51, 6.06, 14.88], [-12.42, 6.07, 14.88], [-10.51, 8.02, 14.88], [-4.78, 4.11, 14.88], [-2.87, 1.97, 14.88], [-11.47, 0.01, 16.54], [-3.82, 3.03, 16.54], [-13.38, 6.06, 16.54], [-3.82, 6.07, 16.54], [-13.38, 8.02, 16.54], [-1.91, 4.11, 16.54], [-11.47, 1.97, 16.54], [-2.87, 0.01, 18.19], [-12.42, 3.03, 18.19], [-10.51, 6.06, 18.19], [-12.42, 6.07, 18.19], [-10.51, 8.02, 18.19], [-4.78, 4.11, 18.19], [-2.87, 1.97, 18.19], [-11.45, 0.03, 19.8], [-3.82, 3.05, 19.83], [-13.37, 6.04, 19.84], [-3.81, 6.05, 19.84], [-13.38, 8.01, 19.84], [-1.9, 4.09, 19.86], [-11.44, 1.99, 19.86], [-2.8, 0.02, 21.48], [-12.4, 3.03, 21.51], [-10.54, 6.05, 21.49], [-12.44, 6.04, 21.51], [-10.52, 8.04, 21.38], [-4.77, 4.12, 21.53], [-2.86, 1.98, 21.51], [-15.18, 8.53, 23.12], [-3.84, 3.07, 23.11], [-13.36, 6.01, 23.2], [-3.79, 6.19, 23.07], [-13.21, 8.03, 23.13], [-1.9, 4.08, 23.17], [-11.42, 1.92, 23.15], [-5.37, 0.28, 6.88], [-9.53, 3.44, 6.77], [-7.84, 6.02, 6.79], [-9.68, 5.73, 6.66], [-7.63, 7.83, 6.55], [-7.58, 4.18, 6.52], [-5.42, 2.14, 6.63], [-12.37, 8.57, 8.17], [-6.66, 3.05, 8.19], [-4.81, 6.09, 8.27], [-6.7, 6.1, 8.33], [-4.71, 8.07, 8.15], [-10.59, 4.14, 8.5], [-8.55, 2.0, 8.19], [-9.53, 8.55, 9.94], [-9.55, 2.96, 9.94], [-7.65, 6.05, 9.95], [-9.55, 6.18, 9.92], [-7.6, 8.07, 9.88], [-7.68, 4.1, 9.91], [-5.75, 1.94, 9.92], [-8.6, 0.01, 11.57], [-6.69, 3.03, 11.57], [-4.78, 6.06, 11.57], [-6.69, 6.07, 11.57], [-4.78, 8.02, 11.57], [-10.51, 4.11, 11.57], [-8.6, 1.97, 11.57], [-5.73, 0.01, 13.23], [-9.55, 3.03, 13.23], [-7.64, 6.06, 13.23], [-9.55, 6.07, 13.23], [-7.64, 8.02, 13.23], [-7.64, 4.11, 13.23], [-5.73, 1.97, 13.23], [-8.6, 0.01, 14.88], [-6.69, 3.03, 14.88], [-4.78, 6.06, 14.88], [-6.69, 6.07, 14.88], [-4.78, 8.02, 14.88], [-10.51, 4.11, 14.88], [-8.6, 1.97, 14.88], [-5.73, 0.01, 16.54], [-9.55, 3.03, 16.54], [-7.64, 6.06, 16.54], [-9.55, 6.07, 16.54], [-7.64, 8.02, 16.54], [-7.64, 4.11, 16.54], [-5.73, 1.97, 16.54], [-8.6, 0.01, 18.19], [-6.69, 3.03, 18.19], [-4.78, 6.06, 18.19], [-6.69, 6.07, 18.19], [-4.78, 8.02, 18.19], [-10.51, 4.11, 18.19], [-8.6, 1.97, 18.19], [-5.7, 0.04, 19.77], [-9.54, 3.08, 19.83], [-7.65, 6.05, 19.81], [-9.55, 6.03, 19.84], [-7.64, 8.03, 19.87], [-7.63, 4.09, 19.88], [-5.72, 2.0, 19.88], [-8.57, 0.01, 21.4], [-6.66, 3.04, 21.57], [-4.76, 6.09, 21.47], [-6.65, 6.07, 21.43], [-4.73, 8.07, 21.49], [-10.48, 4.1, 21.56], [-8.56, 1.98, 21.5], [-9.36, 8.49, 22.87], [-9.5, 2.96, 23.11], [-7.7, 6.05, 23.01], [-9.56, 6.28, 23.08], [-7.48, 7.96, 23.17], [-7.64, 4.17, 23.2], [-5.64, 1.85, 23.12], [-2.63, 0.47, 36.35], [-6.75, 6.47, 36.33], [-9.12, 5.4, 36.33], [-8.89, 8.07, 36.68], [-7.61, 5.22, 34.21], [-7.38, 7.82, 34.23], [-9.7, 6.78, 34.23], [-5.19, 6.22, 34.2], [-2.6, 0.41, 32.04], [-6.73, 6.46, 32.03], [-9.12, 5.39, 32.03], [-8.88, 8.06, 32.0], [-7.64, 5.28, 29.81], [-7.39, 7.8, 29.76], [-9.7, 6.78, 29.76], [-5.21, 6.21, 29.85], [-2.61, 0.35, 27.7], [-6.7, 6.45, 27.56], [-9.09, 5.41, 27.67], [-8.89, 8.06, 27.28], [-7.52, 5.14, 25.41], [-7.23, 7.7, 25.19], [-9.81, 6.8, 25.11], [-5.02, 6.12, 25.03], [-4.55, 4.76, 36.35], [-4.84, 2.18, 36.33], [-7.21, 1.12, 36.33], [-6.98, 3.78, 36.68], [-5.7, 0.93, 34.21], [-5.47, 3.53, 34.23], [-7.78, 2.49, 34.23], [-3.28, 1.94, 34.2], [-4.52, 4.7, 32.04], [-4.82, 2.17, 32.03], [-7.21, 1.1, 32.03], [-6.97, 3.78, 32.0], [-5.71, 0.94, 29.77], [-5.43, 3.5, 29.82], [-7.79, 2.46, 29.81], [-3.28, 1.89, 29.88], [-4.51, 4.76, 27.68], [-4.79, 2.13, 27.65], [-7.19, 1.1, 27.6], [-6.93, 3.76, 27.59], [-5.86, 1.17, 25.16], [-5.22, 3.56, 25.54], [-7.99, 2.47, 25.51], [-3.13, 1.79, 25.58], [-9.32, 2.61, 36.35], [-9.62, 0.04, 36.33], [-4.35, 7.55, 36.33], [-11.75, 1.64, 36.68], [-14.3, 7.37, 34.21], [-10.25, 1.38, 34.23], [-1.1, 0.35, 34.23], [-11.88, 8.37, 34.2], [-9.29, 2.55, 32.04], [-9.6, 0.03, 32.03], [-4.35, 7.53, 32.03], [-11.75, 1.63, 32.0], [-14.34, 7.46, 29.87], [-10.2, 1.39, 29.83], [-1.14, 0.3, 29.85], [-11.87, 8.36, 29.82], [-9.33, 2.62, 27.71], [-9.53, 0.07, 27.61], [-4.34, 7.49, 27.71], [-11.79, 1.67, 27.64], [-14.26, 7.35, 25.67], [-10.26, 1.41, 25.55], [-1.04, 0.14, 25.56], [-11.98, 8.43, 24.93], [-11.23, 6.9, 36.35], [-11.53, 4.32, 36.33], [-2.44, 3.26, 36.33], [-13.66, 5.92, 36.68], [-12.39, 3.08, 34.21], [-12.16, 5.67, 34.23], [-3.01, 4.63, 34.23], [-9.97, 4.08, 34.2], [-11.2, 6.84, 32.04], [-11.51, 4.32, 32.03], [-2.43, 3.25, 32.03], [-13.66, 5.92, 32.0], [-12.42, 3.15, 29.85], [-12.07, 5.69, 29.9], [-3.06, 4.58, 29.88], [-9.95, 4.08, 29.88], [-11.19, 6.91, 27.59], [-11.54, 4.36, 27.76], [-2.46, 3.24, 27.75], [-13.63, 5.94, 27.78], [-12.36, 3.01, 24.71], [-12.22, 5.82, 25.5], [-2.89, 4.52, 25.63], [-10.13, 4.21, 25.6]], "relaxed_positions_A": [[-11.1, 0.28, 6.88], [-3.8, 3.44, 6.77], [-13.57, 6.02, 6.79], [-3.95, 5.73, 6.66], [-13.36, 7.83, 6.55], [-13.31, 4.18, 6.52], [-11.15, 2.14, 6.63], [-6.64, 8.57, 8.17], [-12.4, 3.05, 8.19], [-10.54, 6.09, 8.27], [-12.43, 6.1, 8.33], [-10.44, 8.07, 8.15], [-4.85, 4.14, 8.5], [-2.82, 2.0, 8.19], [-15.27, 8.55, 9.94], [-3.82, 2.96, 9.94], [-13.38, 6.05, 9.95], [-3.82, 6.18, 9.92], [-13.33, 8.07, 9.88], [-1.95, 4.1, 9.91], [-11.49, 1.94, 9.92], [-2.87, 0.01, 11.57], [-12.42, 3.03, 11.57], [-10.51, 6.06, 11.57], [-12.42, 6.07, 11.57], [-10.51, 8.02, 11.57], [-4.78, 4.11, 11.57], [-2.87, 1.97, 11.57], [-11.47, 0.01, 13.23], [-3.82, 3.03, 13.23], [-13.38, 6.06, 13.23], [-3.82, 6.07, 13.23], [-13.38, 8.02, 13.23], [-1.91, 4.11, 13.23], [-11.47, 1.97, 13.23], [-2.87, 0.01, 14.88], [-12.42, 3.03, 14.88], [-10.51, 6.06, 14.88], [-12.42, 6.07, 14.88], [-10.51, 8.02, 14.88], [-4.78, 4.11, 14.88], [-2.87, 1.97, 14.88], [-11.47, 0.01, 16.54], [-3.82, 3.03, 16.54], [-13.38, 6.06, 16.54], [-3.82, 6.07, 16.54], [-13.38, 8.02, 16.54], [-1.91, 4.11, 16.54], [-11.47, 1.97, 16.54], [-2.87, 0.01, 18.19], [-12.42, 3.03, 18.19], [-10.51, 6.06, 18.19], [-12.42, 6.07, 18.19], [-10.51, 8.02, 18.19], [-4.78, 4.11, 18.19], [-2.87, 1.97, 18.19], [-11.45, 0.04, 19.82], [-3.82, 3.04, 19.83], [-13.37, 6.04, 19.85], [-3.81, 6.05, 19.82], [-13.39, 8.01, 19.83], [-1.9, 4.09, 19.85], [-11.44, 2.0, 19.85], [-2.8, 0.02, 21.5], [-12.4, 3.03, 21.52], [-10.54, 6.05, 21.5], [-12.44, 6.03, 21.51], [-10.53, 8.03, 21.38], [-4.77, 4.11, 21.51], [-2.86, 1.98, 21.51], [-15.17, 8.52, 23.14], [-3.85, 3.06, 23.1], [-13.37, 6.0, 23.23], [-3.8, 6.18, 23.06], [-13.2, 8.01, 23.15], [-1.89, 4.06, 23.2], [-11.39, 1.92, 23.11], [-5.37, 0.28, 6.88], [-9.53, 3.44, 6.77], [-7.84, 6.02, 6.79], [-9.68, 5.73, 6.66], [-7.63, 7.83, 6.55], [-7.58, 4.18, 6.52], [-5.42, 2.14, 6.63], [-12.37, 8.57, 8.17], [-6.66, 3.05, 8.19], [-4.81, 6.09, 8.27], [-6.7, 6.1, 8.33], [-4.71, 8.07, 8.15], [-10.59, 4.14, 8.5], [-8.55, 2.0, 8.19], [-9.53, 8.55, 9.94], [-9.55, 2.96, 9.94], [-7.65, 6.05, 9.95], [-9.55, 6.18, 9.92], [-7.6, 8.07, 9.88], [-7.68, 4.1, 9.91], [-5.75, 1.94, 9.92], [-8.6, 0.01, 11.57], [-6.69, 3.03, 11.57], [-4.78, 6.06, 11.57], [-6.69, 6.07, 11.57], [-4.78, 8.02, 11.57], [-10.51, 4.11, 11.57], [-8.6, 1.97, 11.57], [-5.73, 0.01, 13.23], [-9.55, 3.03, 13.23], [-7.64, 6.06, 13.23], [-9.55, 6.07, 13.23], [-7.64, 8.02, 13.23], [-7.64, 4.11, 13.23], [-5.73, 1.97, 13.23], [-8.6, 0.01, 14.88], [-6.69, 3.03, 14.88], [-4.78, 6.06, 14.88], [-6.69, 6.07, 14.88], [-4.78, 8.02, 14.88], [-10.51, 4.11, 14.88], [-8.6, 1.97, 14.88], [-5.73, 0.01, 16.54], [-9.55, 3.03, 16.54], [-7.64, 6.06, 16.54], [-9.55, 6.07, 16.54], [-7.64, 8.02, 16.54], [-7.64, 4.11, 16.54], [-5.73, 1.97, 16.54], [-8.6, 0.01, 18.19], [-6.69, 3.03, 18.19], [-4.78, 6.06, 18.19], [-6.69, 6.07, 18.19], [-4.78, 8.02, 18.19], [-10.51, 4.11, 18.19], [-8.6, 1.97, 18.19], [-5.7, 0.04, 19.79], [-9.54, 3.07, 19.84], [-7.65, 6.05, 19.82], [-9.55, 6.03, 19.84], [-7.64, 8.03, 19.86], [-7.63, 4.09, 19.86], [-5.72, 2.0, 19.85], [-8.58, 0.0, 21.42], [-6.66, 3.01, 21.56], [-4.76, 6.09, 21.46], [-6.65, 6.09, 21.43], [-4.72, 8.07, 21.49], [-10.48, 4.1, 21.55], [-8.57, 1.96, 21.48], [-9.38, 8.47, 22.9], [-9.49, 2.97, 23.1], [-7.68, 6.02, 23.03], [-9.55, 6.28, 23.08], [-7.49, 7.94, 23.18], [-7.66, 4.14, 23.12], [-5.64, 1.83, 23.11], [-2.64, 0.47, 36.42], [-6.75, 6.46, 36.4], [-9.13, 5.4, 36.4], [-8.89, 8.07, 36.75], [-7.62, 5.22, 34.28], [-7.39, 7.81, 34.29], [-9.7, 6.77, 34.3], [-5.2, 6.22, 34.27], [-2.61, 0.41, 32.11], [-6.74, 6.46, 32.1], [-9.13, 5.39, 32.09], [-8.89, 8.06, 32.07], [-7.65, 5.28, 29.86], [-7.39, 7.8, 29.8], [-9.71, 6.76, 29.8], [-5.21, 6.21, 29.91], [-2.61, 0.37, 27.72], [-6.69, 6.47, 27.61], [-9.08, 5.41, 27.69], [-8.9, 8.08, 27.36], [-7.57, 5.21, 25.5], [-7.27, 7.75, 25.23], [-9.8, 6.81, 25.13], [-5.06, 6.14, 25.05], [-4.55, 4.75, 36.42], [-4.84, 2.18, 36.4], [-7.22, 1.11, 36.4], [-6.98, 3.78, 36.75], [-5.71, 0.93, 34.28], [-5.48, 3.53, 34.29], [-7.79, 2.49, 34.3], [-3.29, 1.93, 34.27], [-4.52, 4.69, 32.11], [-4.82, 2.17, 32.1], [-7.22, 1.1, 32.09], [-6.98, 3.77, 32.07], [-5.71, 0.96, 29.83], [-5.44, 3.5, 29.85], [-7.8, 2.46, 29.85], [-3.28, 1.89, 29.92], [-4.52, 4.79, 27.68], [-4.79, 2.15, 27.68], [-7.21, 1.11, 27.63], [-6.93, 3.76, 27.62], [-5.85, 1.18, 25.2], [-5.24, 3.57, 25.56], [-8.0, 2.49, 25.53], [-3.12, 1.83, 25.59], [-9.33, 2.61, 36.42], [-9.62, 0.03, 36.4], [-4.35, 7.54, 36.4], [-11.76, 1.64, 36.75], [-14.3, 7.36, 34.28], [-10.25, 1.38, 34.29], [-1.1, 0.34, 34.3], [-11.88, 8.36, 34.27], [-9.3, 2.55, 32.11], [-9.6, 0.03, 32.1], [-4.35, 7.53, 32.09], [-11.75, 1.63, 32.07], [-14.33, 7.45, 29.91], [-10.21, 1.37, 29.87], [-1.14, 0.29, 29.89], [-11.86, 8.36, 29.87], [-9.33, 2.62, 27.74], [-9.54, 0.07, 27.63], [-4.34, 7.51, 27.75], [-11.79, 1.69, 27.65], [-14.29, 7.34, 25.66], [-10.26, 1.38, 25.55], [-1.05, 0.16, 25.57], [-11.97, 8.43, 24.95], [-11.24, 6.9, 36.42], [-11.53, 4.32, 36.4], [-2.44, 3.26, 36.4], [-13.67, 5.92, 36.75], [-12.39, 3.08, 34.28], [-12.16, 5.67, 34.29], [-3.01, 4.63, 34.3], [-9.97, 4.08, 34.27], [-11.21, 6.84, 32.11], [-11.51, 4.31, 32.1], [-2.44, 3.25, 32.09], [-13.67, 5.92, 32.07], [-12.44, 3.16, 29.89], [-12.09, 5.7, 29.94], [-3.08, 4.59, 29.92], [-9.95, 4.06, 29.94], [-11.2, 6.91, 27.62], [-11.52, 4.38, 27.82], [-2.47, 3.26, 27.76], [-13.64, 5.94, 27.79], [-12.35, 2.93, 24.7], [-12.22, 5.83, 25.52], [-2.91, 4.58, 25.61], [-10.16, 4.2, 25.62]], "largest_force_eV_per_A": 0.051}, "notes_on_the_results": {"warnings": ["The Fermi level has reached r²SCAN's own conduction band, whose carriers hold it back, so the barriers are less sure. The edges are read just behind the relaxed atoms."]}, "run_times": ["structure search with the learned potential PET-MAD and D3 (250 atoms): 867 s on 16 vCPUs (AMD EPYC).", "r²SCAN+rVV10 potentials and edges of a bulk crystal in our DFT code (7 atoms): 7 s on 16 vCPUs (AMD EPYC).", "HSE06 band edges of a bulk crystal in our DFT code (7 atoms): 10 s on 16 vCPUs (AMD EPYC).", "r²SCAN+rVV10 relaxation of a slab in our DFT code, 3 runs (96 to 250 atoms): 128 to 1,316 s each on 16 vCPUs (Intel Xeon).", "r²SCAN+rVV10 single point of a slab in our DFT code (250 atoms): 661 s on 60 vCPUs (Intel Xeon).", "r²SCAN+rVV10 single point of a slab in our DFT code, 2 runs (96 to 154 atoms): 410 to 477 s each on 16 vCPUs (Intel Xeon)."]}